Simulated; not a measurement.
{"formula": "VMnGa", "space_group": "P6_3/mmc", "property": "orbital make-up of the electronic states", "method": {"name": "r²SCAN, with Löwdin's projections of the states", "program": "our DFT code", "known_error": "In our tests on 61 crystals, our DFT code and VASP agreed within 0.05 eV on a centre and 1 point on a share nine times in ten, but another choice of orbitals often changes a share by 10 to 60% of itself, and typically moves a centre by 0.1 eV, or by 0.3 for an early metal's d and 0.7 for a metal's p."}, "notes": ["Our DFT code projects the states on free atoms' orbitals, made orthogonal by Löwdin's method, and our own script averages over energy, so counts and shares are approximate.", "A shell's centre is the mean energy of the middle 80% of its filled states, over all its element's atoms, and its marks are the means around their 10% and 90% points. Its count includes its share of the bonds, so a formally empty shell has one too.", "Energies are from the Fermi level, and states are counted down to −12 eV, or −17 for V 3d, Ga 4s and Ga 4p. A shell may have gaps between its marks, so its centre is a mean and needn't be a level. Weight in a distant band can pull a mark far out, and the centre too.", "Densities of states are of both spins, and are converged to about 5%, except beside narrow peaks and in dips. Those at the Fermi level are averaged over about 0.1 eV, so beside a steep edge they take in its tail.", "The rest of the states lies in shells that aren't named, such as most elements' outer s, or in no orbital, as between the atoms. Most metals' empty p shells aren't projected on, so their neighbours' counts and shares take in part of that weight.", "The remaining notes are on the crystal's structure and ground state.", "r²SCAN can give a metal moments that are too large, or that the real one lacks, and can choose the wrong order.", "r²SCAN's large moments on V or Mn made several metals' volumes over 5% too large in our tests."], "structure": {"cell": {"a": 4.301, "c": 5.33}, "sites": [["V", "2a", 0, 0, 0], ["Mn", "2c", "1/3", "2/3", 0.25], ["Ga", "2d", "1/3", "2/3", 0.75]], "relaxed_in": "r²SCAN", "starting_structure": "a guess, made by putting other elements into a known structure and scaling its cell"}, "values": {"filled_shells": {"V 3d": {"electrons_per_atom": 3.9, "centre_eV": -2.01, "lower_mark_eV": -4.2, "upper_mark_eV": -0.6}, "Mn 3d": {"electrons_per_atom": 5.6, "centre_eV": -3.2, "lower_mark_eV": -4.5, "upper_mark_eV": -1.4}, "Ga 4s": {"electrons_per_atom": 1.3, "centre_eV": -7.45, "lower_mark_eV": -9.2, "upper_mark_eV": -3.5}, "Ga 4p": {"electrons_per_atom": 2.8, "centre_eV": -3.28, "lower_mark_eV": -6.2, "upper_mark_eV": -1.1}}, "states_at_the_fermi_level_per_eV_per_atom": 0.57, "mean_states_per_eV_per_atom_in_ranges_from_the_fermi_level": {"−1.5 to 0 eV": 0.57, "−0.3 to 0 eV": 0.47, "0 to 0.3 eV": 0.55, "0 to 1.5 eV": 1.11}, "shares_at_the_fermi_level_percent": {"V 3d": 56, "Mn 3d": 24, "Ga 4p": 13, "Ga 4s": 2, "the rest": 6}, "states_at_the_fermi_level_per_eV_per_atom_of_its_element": {"V 3d": 0.95, "Mn 3d": 0.41, "Ga 4s": 0.026, "Ga 4p": 0.22}}, "ground_state": {"method": "r²SCAN", "program": "our DFT code", "energy_above_hull_meV_per_atom": 18, "magnetic_order": "ferrimagnetic"}, "notes_on_the_results": {"notes": ["Within 1.5 eV of the Fermi level the density of states, per eV and atom and averaged over about 0.1 eV, is highest (2.01) at +1.35 eV. Within 1.5 eV of the Fermi level it is lowest (0.37) at −0.50 eV."]}, "run_times": {"this_property": ["Our DFT code, r²SCAN single point with density of states (6 atoms, 700 k-points, 4,212-point k-mesh for the density of states, spin-polarised): 13 s on 16 vCPUs (AMD EPYC)."]}}